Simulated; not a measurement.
{"material": "Fm-3m ThSe(100) on I4₁/amd HfSiO₄(110)", "family": "metals on semiconductors and insulators", "design": {"substrate": "HfSiO4", "film": "ThSe", "fit": 1}, "method": "One abrupt interface between two stoichiometric slabs in vacuum, at 0 K, with the film strained to the substrate. Each crystal was relaxed beforehand in r²SCAN+rVV10 in VASP. The learned potential PET-MAD ranked its faces and endings, and with D3 chose the arrangement, and but for a ferromagnet set the film's thinning and inner displacements and each slab's far face, which DFT holds as they are. r²SCAN+rVV10 in our DFT code (PAW, 480 eV, dipole correction) relaxed up to 6 Å on each side of the interface, and the same atoms of each slab alone, for up to three pairs of endings. The values are those of the pair with the highest work of separation less what its two cuts cost in the potential. Band edges are those of the unstrained bulk crystals in HSE06, plus any spin–orbit shift from r²SCAN in VASP, lined up by the atoms' potentials in each slab's middle, and followed to the interface along any field there.", "check_against_measurements": {"summary": "The barriers were compared with published measurements on 249 pairs, whatever face was measured and with a pair's two barriers related by its measured gap, and were 0.45 eV off for electrons and 0.53 for holes (root mean square), with the largest misses on wide gaps. Their differences between two substrates under one metal beat predicting none, though for electrons only narrowly without the gaps of over 5 eV, but those between two metals on one substrate didn't: they were 0.44 eV off against 0.38, though 70% of those measured at 0.2 eV or more had the right sign. The works were compared with those of 62 pairs, mostly from liquid drops on ceramics or glass and then raised by 28% (the median by which the solid metals' calculated surface energies exceed their liquids' measured surface tensions), and were 0.76 J/m² too high on average, most of all on nitrides, SiC and diamond, and their differences were worse than predicting none (1.04 against 0.54 J/m²). The dipole is unchecked. Where two metals' barriers were calculated to differ by 0.65 eV or more, the measured difference was typically a third of that, so a ranking of metals is the calculation's, and may not hold in real contacts. The 25 electron barriers that were calculated at 0.6 eV or less, with 1.5 eV or more for holes, were 0.5 eV too low on average. About a fifth of the library was added after this comparison: most of its magnets, ordered alloys and semimetals, every crystal of over 24 atoms, and those with Pr, Nd or a noble gas. Eleven electron barriers with those metals, seven of them Cr's, were then 0.77 eV off, or 0.43 without Cr on BN, which was 2.2 eV too low. Three more were stopped unfinished.", "properties": {"electron barrier": {"bar": "missed, with an error in a change of substrate of 0.63 eV, against a bar of 0.40 and 1.31 for predicting no change", "least_change_taken_as_resolved": "0.65 eV"}, "hole barrier": {"bar": "missed, with an error in a change of substrate of 0.80 eV, against a bar of 0.40 and 1.71 for predicting no change", "least_change_taken_as_resolved": "0.8 eV"}}, "failed": {"a barrier's change between two metals on one substrate": "an error of 0.44 eV, against a bar of 0.40 and 0.38 for predicting no change", "work of separation": "an error in a change of 1.04 J/m², against a bar of 0.45 and 0.54 for predicting no change"}}, "known_limit": "Against measurements of liquid metals on crystals with a gap, this method's works of separation did worse than predicting no change. They are those of ideal, clean faces, and can be many times the measured ones, above all on diamond, SiC and nitrides.", "warnings": ["Nothing tests whether the two crystals would react, or whether this interface could be grown. Other faces, endings or oxygen contents can give very different values."], "substrate": {"formula": "HfSiO4", "space_group": "I4_1/amd", "lattice_lengths_A": [6.557, 6.557, 5.963], "face": "(110)", "cells_in_the_ending": 1, "outer_planes_before_relaxing": "O₂, HfSi at 0.9 Å, O₂ at 1.7 Å, O₂ at 2.3 Å", "hse06_gap_eV": 7.29, "spin_orbit_coupling_included": true, "bare_ionisation_energy_eV": 9.47, "bare_electron_affinity_eV": 2.18}, "film": {"formula": "ThSe", "space_group": "Fm-3m", "lattice_lengths_A": [5.926, 5.926, 5.926], "face": "(100)", "cells_in_the_ending": 1, "outer_planes_before_relaxing": "ThSe, ThSe at 3.0 Å", "bare_work_function_eV": 2.53}, "fit": "6 cells of ThSe(100) on 4 of HfSiO₄(110), with [001] along [001], in 110.6 Å² and 240 atoms; the film is strained by +4.3% and +0.6% in the plane and −0.7% along its normal", "values": {"electron_barrier_eV": 1.51, "hole_barrier_eV": 5.78, "work_of_separation_J_per_m2": 1.14, "shortest_distance_across_A": 2.34, "interface_dipole_eV": -1.16}, "standard_errors": {}, "definitions": {"electron_barrier_eV": "The substrate's conduction edge less the Fermi level.", "hole_barrier_eV": "The Fermi level less the substrate's valence edge.", "work_of_separation_J_per_m2": "The energy to part the interface into two relaxed slabs, with the film still strained.", "shortest_distance_across_A": "The shortest distance between an atom of the substrate and one of the film.", "interface_dipole_eV": "How far joining raises the film's levels against the substrate's, from where a common vacuum level puts them."}, "search": ["the learned potential PET-MAD, with D3's dispersion, relaxed 32 placings, and has a work of separation of 1.19 J/m² for this one", "HfSiO₄ ends, before relaxing and in one cell of its face, in O₂, HfSi at 0.9 Å, O₂ at 1.7 Å, O₂ at 2.3 Å", "ThSe ends, before relaxing and in one cell of its face, in ThSe, ThSe at 3.0 Å"], "other_endings": [], "bonding": "shortest distance across 2.34 Å (Th–O, the film's atom first); contacts within 1.17 times their covalent radii and 0.7 Å of both atoms' shortest: Th–O 7.2 per nm² at 2.34–2.57 Å, Se–Hf 1.8 per nm² at 2.92 Å", "structure": {"cell_A": [[3.225, 5.015, 0.0], [-15.6, 10.03, 0.0], [0.0, 0.0, 43.2]], "symbols": "O O Hf Si O O O O Hf Si O O O O Hf Si O O O O Hf Si O O O O Hf Si O O O O Hf Si O O O O Hf Si O O O O Hf Si O O O O Hf Si O O O O Hf Si O O O O Hf Si O O O O Hf Si O O O O Hf Si O O O O Hf Si O O O O Hf Si O O O O Hf Si O O O O Hf Si O O O O Hf Si O O O O Hf Si O O O O Hf Si O O O O Hf Si O O O O Hf Si O O O O Hf Si O O O O Hf Si O O O O Hf Si O O O O Hf Si O O O O Hf Si O O O O Hf Si O O O O Hf Si O O O O Hf Si O O O O Hf Si O O O O Hf Si O O Th Se Th Se Th Se Th Se Th Se Th Se Th Se Th Se Th Se Th Se Th Se Th Se Th Se Th Se Th Se Th Se Th Se Th Se Th Se Th Se Th Se Th Se Th Se Th Se", "substrate_atoms": 192, "positions_from_the_learned_potential_A": [[-3.63, 6.09, 6.95], [-8.72, 8.94, 6.93], [-5.05, 5.01, 7.99], [-3.43, 7.52, 7.73], [-4.78, 7.23, 8.68], [-7.61, 7.83, 8.7], [-6.48, 5.44, 9.38], [-5.9, 9.61, 9.39], [-6.19, 7.52, 10.2], [-2.29, 5.02, 10.23], [-7.93, 6.38, 11.09], [-4.44, 8.67, 11.08], [-7.19, 8.67, 11.68], [-5.18, 6.38, 11.68], [-3.43, 7.52, 12.54], [-5.04, 5.02, 12.54], [-8.64, 9.59, 13.4], [-3.74, 5.46, 13.4], [-4.88, 7.96, 14.0], [-7.49, 7.08, 14.0], [-2.29, 5.02, 14.86], [-6.19, 7.52, 14.86], [-6.33, 8.89, 15.72], [-6.05, 6.15, 15.72], [-3.29, 6.15, 16.32], [-9.08, 8.89, 16.32], [-5.04, 5.02, 17.18], [-3.43, 7.52, 17.18], [-4.74, 7.08, 18.03], [-7.64, 7.96, 18.03], [-6.5, 5.46, 18.64], [-5.88, 9.59, 18.64], [-6.19, 7.52, 19.5], [-2.29, 5.02, 19.5], [-7.95, 6.36, 20.38], [-4.45, 8.68, 20.4], [-7.24, 8.65, 20.97], [-5.2, 6.39, 21.03], [-3.43, 7.52, 21.84], [-5.04, 5.01, 21.87], [-8.71, 9.55, 22.68], [-3.74, 5.49, 22.73], [-4.89, 7.85, 23.45], [-7.54, 7.02, 23.26], [-4.69, 9.94, 24.03], [-6.29, 7.41, 24.23], [-6.49, 8.88, 24.94], [-6.38, 6.0, 25.07], [-9.14, 6.09, 6.95], [-11.01, 13.96, 6.93], [-7.33, 10.03, 7.99], [-8.94, 7.52, 7.73], [-10.29, 7.23, 8.68], [-9.9, 12.84, 8.7], [-8.77, 10.46, 9.38], [-11.41, 9.61, 9.39], [-11.7, 7.52, 10.2], [-7.8, 5.02, 10.23], [-10.22, 11.39, 11.09], [-9.95, 8.67, 11.08], [-12.71, 8.67, 11.68], [-7.47, 11.39, 11.68], [-8.94, 7.52, 12.54], [-7.33, 10.03, 12.54], [-14.15, 9.59, 13.4], [-6.03, 10.47, 13.4], [-10.4, 7.96, 14.0], [-9.78, 12.1, 14.0], [-7.8, 5.02, 14.86], [-11.7, 7.52, 14.86], [-11.84, 8.89, 15.72], [-8.34, 11.17, 15.72], [-8.8, 6.15, 16.32], [-11.37, 13.91, 16.32], [-7.33, 10.03, 17.18], [-8.94, 7.52, 17.18], [-10.25, 7.08, 18.03], [-9.93, 12.98, 18.03], [-8.78, 10.47, 18.64], [-11.39, 9.59, 18.64], [-8.47, 12.54, 19.5], [-7.8, 5.02, 19.5], [-10.24, 11.37, 20.41], [-9.97, 8.67, 20.38], [-12.72, 8.65, 21.04], [-7.52, 11.39, 20.99], [-8.97, 7.49, 21.79], [-7.41, 10.01, 21.81], [-14.11, 9.6, 22.79], [-6.13, 10.44, 22.69], [-10.38, 7.88, 23.36], [-9.81, 12.03, 23.39], [-10.14, 9.94, 24.14], [-8.44, 12.36, 24.2], [-11.77, 8.71, 25.1], [-8.35, 10.94, 25.0], [-11.43, 11.11, 6.95], [-0.93, 3.93, 6.93], [-12.85, 10.03, 7.99], [-11.23, 12.54, 7.73], [-12.58, 12.24, 8.68], [0.19, 2.81, 8.7], [-14.28, 10.46, 9.38], [1.9, 4.59, 9.39], [1.61, 2.51, 10.2], [-10.09, 10.03, 10.23], [-0.13, 1.36, 11.09], [-12.24, 13.68, 11.08], [0.61, 3.65, 11.68], [-12.98, 11.39, 11.68], [-11.23, 12.54, 12.54], [-12.84, 10.03, 12.54], [-0.84, 4.57, 13.4], [-11.54, 10.47, 13.4], [-12.68, 12.98, 14.0], [0.31, 2.07, 14.0], [-10.09, 10.03, 14.86], [1.61, 2.51, 14.86], [1.47, 3.88, 15.72], [-13.85, 11.17, 15.72], [-11.09, 11.17, 16.32], [-1.28, 3.88, 16.32], [-12.84, 10.03, 17.18], [-11.23, 12.54, 17.18], [-12.54, 12.1, 18.03], [0.16, 2.95, 18.03], [-14.3, 10.47, 18.64], [1.92, 4.57, 18.64], [1.61, 2.51, 19.5], [-10.09, 10.03, 19.5], [-0.12, 1.36, 20.38], [-12.23, 13.7, 20.41], [0.66, 3.65, 20.99], [-12.97, 11.41, 21.04], [-11.23, 12.54, 21.84], [-12.84, 10.03, 21.87], [-0.73, 4.6, 22.69], [-11.58, 10.46, 22.79], [-12.65, 13.05, 23.38], [0.29, 2.15, 23.36], [0.05, 0.09, 24.13], [1.58, 2.68, 24.2], [1.49, 4.11, 25.01], [-13.91, 11.35, 25.1], [-1.34, 1.08, 6.95], [-3.21, 8.94, 6.93], [0.47, 5.01, 7.99], [-1.14, 2.51, 7.73], [-2.49, 2.21, 8.68], [-2.1, 7.83, 8.7], [-0.97, 5.44, 9.38], [-3.61, 4.59, 9.39], [-3.9, 2.51, 10.2], [-0.0, 0.0, 10.23], [-2.42, 6.38, 11.09], [-2.15, 3.65, 11.08], [-4.91, 3.65, 11.68], [0.33, 6.38, 11.68], [-1.14, 2.51, 12.54], [0.47, 5.02, 12.54], [-6.35, 4.57, 13.4], [1.77, 5.46, 13.4], [-2.6, 2.95, 14.0], [-1.98, 7.08, 14.0], [3.22, 5.02, 14.86], [-3.9, 2.51, 14.86], [-4.04, 3.88, 15.72], [-0.54, 6.15, 15.72], [-1.0, 1.14, 16.32], [-3.57, 8.89, 16.32], [0.47, 5.02, 17.18], [-1.14, 2.51, 17.18], [-2.45, 2.07, 18.03], [-2.13, 7.96, 18.03], [-0.98, 5.46, 18.64], [-3.59, 4.57, 18.64], [-0.68, 7.52, 19.5], [3.22, 5.02, 19.5], [-2.42, 6.37, 20.4], [-2.14, 3.67, 20.38], [-4.89, 3.64, 21.03], [0.37, 6.39, 20.97], [-1.11, 2.54, 21.79], [0.55, 5.04, 21.81], [-6.36, 4.54, 22.73], [1.84, 5.5, 22.68], [-2.55, 3.01, 23.26], [-1.98, 7.19, 23.45], [-2.18, 5.09, 24.03], [-3.8, 2.61, 24.23], [-3.72, 4.03, 25.07], [-0.37, 6.17, 24.94], [-0.96, 7.63, 35.77], [-2.59, 5.14, 36.27], [-2.91, 5.42, 33.21], [-4.53, 2.92, 32.98], [-4.45, 2.94, 30.12], [-2.99, 5.54, 30.24], [-3.23, 4.92, 27.32], [-1.69, 7.49, 27.33], [-6.16, 10.98, 35.77], [-7.79, 8.48, 36.27], [-8.11, 8.76, 33.21], [-9.73, 6.27, 32.98], [-9.47, 6.5, 29.92], [-8.04, 9.12, 29.99], [-7.53, 9.59, 26.91], [-9.23, 7.13, 26.88], [-5.17, 6.8, 35.77], [-3.58, 9.32, 36.27], [-7.12, 4.59, 33.21], [-5.52, 7.1, 32.98], [-5.66, 7.13, 30.11], [-3.89, 9.54, 30.25], [-6.89, 5.13, 27.33], [-5.17, 7.55, 27.33], [-11.36, 14.32, 35.77], [-12.99, 11.83, 36.27], [-13.31, 12.11, 33.21], [-14.93, 9.61, 32.98], [-11.59, 14.5, 30.01], [-13.49, 12.17, 30.28], [-13.54, 11.76, 27.41], [-11.92, 14.28, 26.97], [-10.37, 10.14, 35.77], [-8.78, 12.66, 36.27], [-12.32, 7.93, 33.21], [-10.72, 10.44, 32.98], [-10.87, 10.6, 30.0], [-12.2, 7.92, 30.28], [-12.15, 8.33, 27.41], [-10.54, 10.83, 26.96], [0.03, 3.45, 35.77], [1.62, 5.98, 36.27], [-1.92, 1.24, 33.21], [-0.32, 3.76, 32.98], [-0.63, 3.55, 29.92], [1.16, 5.95, 29.99], [0.67, 5.47, 26.91], [-0.87, 2.92, 26.87]], "relaxed_positions_A": [[-3.63, 6.09, 6.95], [-8.72, 8.94, 6.93], [-5.05, 5.01, 7.99], [-3.43, 7.52, 7.73], [-4.78, 7.23, 8.68], [-7.61, 7.83, 8.7], [-6.48, 5.44, 9.38], [-5.9, 9.61, 9.39], [-6.19, 7.52, 10.2], [-2.29, 5.02, 10.23], [-7.93, 6.38, 11.09], [-4.44, 8.67, 11.08], [-7.19, 8.67, 11.68], [-5.18, 6.38, 11.68], [-3.43, 7.52, 12.54], [-5.04, 5.02, 12.54], [-8.64, 9.59, 13.4], [-3.74, 5.46, 13.4], [-4.88, 7.96, 14.0], [-7.49, 7.08, 14.0], [-2.29, 5.02, 14.86], [-6.19, 7.52, 14.86], [-6.33, 8.89, 15.72], [-6.05, 6.15, 15.72], [-3.29, 6.15, 16.32], [-9.08, 8.89, 16.32], [-5.04, 5.02, 17.18], [-3.43, 7.52, 17.18], [-4.74, 7.08, 18.03], [-7.64, 7.96, 18.03], [-6.5, 5.46, 18.64], [-5.88, 9.59, 18.64], [-6.19, 7.52, 19.5], [-2.29, 5.02, 19.5], [-7.96, 6.38, 20.34], [-4.44, 8.66, 20.37], [-7.22, 8.66, 20.94], [-5.21, 6.38, 20.98], [-3.43, 7.52, 21.85], [-5.04, 5.02, 21.85], [-8.72, 9.54, 22.65], [-3.74, 5.51, 22.69], [-4.89, 7.86, 23.4], [-7.53, 7.0, 23.2], [-4.69, 9.95, 24.04], [-6.29, 7.42, 24.18], [-6.54, 8.86, 24.86], [-6.35, 6.01, 25.01], [-9.14, 6.09, 6.95], [-11.01, 13.96, 6.93], [-7.33, 10.03, 7.99], [-8.94, 7.52, 7.73], [-10.29, 7.23, 8.68], [-9.9, 12.84, 8.7], [-8.77, 10.46, 9.38], [-11.41, 9.61, 9.39], [-11.7, 7.52, 10.2], [-7.8, 5.02, 10.23], [-10.22, 11.39, 11.09], [-9.95, 8.67, 11.08], [-12.71, 8.67, 11.68], [-7.47, 11.39, 11.68], [-8.94, 7.52, 12.54], [-7.33, 10.03, 12.54], [-14.15, 9.59, 13.4], [-6.03, 10.47, 13.4], [-10.4, 7.96, 14.0], [-9.78, 12.1, 14.0], [-7.8, 5.02, 14.86], [-11.7, 7.52, 14.86], [-11.84, 8.89, 15.72], [-8.34, 11.17, 15.72], [-8.8, 6.15, 16.32], [-11.37, 13.91, 16.32], [-7.33, 10.03, 17.18], [-8.94, 7.52, 17.18], [-10.25, 7.08, 18.03], [-9.93, 12.98, 18.03], [-8.78, 10.47, 18.64], [-11.39, 9.59, 18.64], [-8.47, 12.54, 19.5], [-7.8, 5.02, 19.5], [-10.24, 11.39, 20.37], [-9.96, 8.65, 20.34], [-12.71, 8.66, 21.0], [-7.53, 11.38, 20.95], [-8.98, 7.49, 21.8], [-7.42, 10.01, 21.8], [-14.12, 9.59, 22.75], [-6.14, 10.47, 22.67], [-10.39, 7.89, 23.3], [-9.82, 12.04, 23.33], [-10.12, 9.95, 24.15], [-8.45, 12.38, 24.16], [-11.81, 8.73, 25.04], [-8.37, 10.96, 24.94], [-11.43, 11.11, 6.95], [-0.93, 3.93, 6.93], [-12.85, 10.03, 7.99], [-11.23, 12.54, 7.73], [-12.58, 12.24, 8.68], [0.19, 2.81, 8.7], [-14.28, 10.46, 9.38], [1.9, 4.59, 9.39], [1.61, 2.51, 10.2], [-10.09, 10.03, 10.23], [-0.13, 1.36, 11.09], [-12.24, 13.68, 11.08], [0.61, 3.65, 11.68], [-12.98, 11.39, 11.68], [-11.23, 12.54, 12.54], [-12.84, 10.03, 12.54], [-0.84, 4.57, 13.4], [-11.54, 10.47, 13.4], [-12.68, 12.98, 14.0], [0.31, 2.07, 14.0], [-10.09, 10.03, 14.86], [1.61, 2.51, 14.86], [1.47, 3.88, 15.72], [-13.85, 11.17, 15.72], [-11.09, 11.17, 16.32], [-1.28, 3.88, 16.32], [-12.84, 10.03, 17.18], [-11.23, 12.54, 17.18], [-12.54, 12.1, 18.03], [0.16, 2.95, 18.03], [-14.3, 10.47, 18.64], [1.92, 4.57, 18.64], [1.61, 2.51, 19.5], [-10.09, 10.03, 19.5], [-0.13, 1.38, 20.34], [-12.22, 13.69, 20.37], [0.67, 3.66, 20.95], [-12.98, 11.4, 21.0], [-11.23, 12.54, 21.85], [-12.85, 10.03, 21.86], [-0.72, 4.58, 22.67], [-11.57, 10.47, 22.75], [-12.65, 13.04, 23.33], [0.3, 2.14, 23.31], [0.04, 0.09, 24.16], [1.59, 2.66, 24.16], [1.51, 4.08, 24.95], [-13.88, 11.33, 25.05], [-1.34, 1.08, 6.95], [-3.21, 8.94, 6.93], [0.47, 5.01, 7.99], [-1.14, 2.51, 7.73], [-2.49, 2.21, 8.68], [-2.1, 7.83, 8.7], [-0.97, 5.44, 9.38], [-3.61, 4.59, 9.39], [-3.9, 2.51, 10.2], [-0.0, 0.0, 10.23], [-2.42, 6.38, 11.09], [-2.15, 3.65, 11.08], [-4.91, 3.65, 11.68], [0.33, 6.38, 11.68], [-1.14, 2.51, 12.54], [0.47, 5.02, 12.54], [-6.35, 4.57, 13.4], [1.77, 5.46, 13.4], [-2.6, 2.95, 14.0], [-1.98, 7.08, 14.0], [3.22, 5.02, 14.86], [-3.9, 2.51, 14.86], [-4.04, 3.88, 15.72], [-0.54, 6.15, 15.72], [-1.0, 1.14, 16.32], [-3.57, 8.89, 16.32], [0.47, 5.02, 17.18], [-1.14, 2.51, 17.18], [-2.45, 2.07, 18.03], [-2.13, 7.96, 18.03], [-0.98, 5.46, 18.64], [-3.59, 4.57, 18.64], [-0.68, 7.52, 19.5], [3.22, 5.02, 19.5], [-2.43, 6.38, 20.37], [-2.13, 3.65, 20.34], [-4.88, 3.65, 20.98], [0.36, 6.39, 20.94], [-1.11, 2.55, 21.8], [0.56, 5.04, 21.81], [-6.35, 4.52, 22.69], [1.86, 5.51, 22.65], [-2.55, 3.03, 23.19], [-1.98, 7.19, 23.4], [-2.17, 5.1, 24.05], [-3.8, 2.62, 24.17], [-3.74, 4.02, 25.01], [-0.32, 6.19, 24.86], [-0.9, 7.55, 35.73], [-2.53, 5.06, 36.23], [-2.84, 5.34, 33.17], [-4.47, 2.84, 32.95], [-4.5, 2.95, 30.07], [-2.94, 5.5, 30.23], [-3.14, 4.88, 27.28], [-1.74, 7.54, 27.28], [-6.1, 10.89, 35.73], [-7.73, 8.4, 36.23], [-8.04, 8.68, 33.17], [-9.67, 6.18, 32.95], [-9.55, 6.5, 29.86], [-8.0, 9.05, 30.02], [-7.55, 9.51, 26.88], [-9.25, 7.09, 26.8], [-5.11, 6.71, 35.73], [-3.51, 9.24, 36.23], [-7.06, 4.5, 33.17], [-5.46, 7.02, 32.95], [-5.59, 7.09, 30.08], [-3.94, 9.56, 30.22], [-6.96, 5.15, 27.28], [-5.16, 7.52, 27.29], [-11.3, 14.24, 35.73], [-12.93, 11.74, 36.23], [-13.24, 12.03, 33.17], [-14.87, 9.53, 32.95], [-11.71, 14.49, 29.98], [-13.43, 12.06, 30.26], [-13.57, 11.8, 27.36], [-11.84, 14.26, 26.9], [-10.31, 10.06, 35.73], [-8.71, 12.58, 36.23], [-12.26, 7.85, 33.17], [-10.66, 10.36, 32.95], [-10.75, 10.52, 29.97], [-12.28, 7.96, 30.26], [-12.11, 8.26, 27.36], [-10.63, 10.84, 26.88], [0.09, 3.37, 35.73], [1.68, 5.89, 36.23], [-1.86, 1.16, 33.17], [-0.26, 3.67, 32.95], [-0.55, 3.51, 29.86], [1.12, 5.98, 30.03], [0.65, 5.54, 26.88], [-0.85, 2.94, 26.81]], "largest_force_eV_per_A": 0.048}, "run_times": ["structure search with the learned potential PET-MAD and D3 (240 atoms): 815 s on 16 vCPUs (AMD EPYC).", "r²SCAN+rVV10 potentials and edges of a bulk crystal in our DFT code (12 atoms): 7 s on 16 vCPUs (AMD EPYC).", "HSE06 band edges of a bulk crystal in our DFT code (12 atoms): 29 s on 16 vCPUs (Intel Xeon).", "r²SCAN+rVV10 relaxation of a slab in our DFT code, 3 runs (48 to 240 atoms): 214 to 3,108 s each on 16 vCPUs (Intel Xeon).", "r²SCAN+rVV10 single point of a slab in our DFT code (240 atoms): 341 s on 60 vCPUs (AMD EPYC).", "r²SCAN+rVV10 single point of a slab in our DFT code, 2 runs (48 to 192 atoms): 71 to 382 s each on 16 vCPUs (AMD EPYC)."]}